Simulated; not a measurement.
{"material": "P2₁3 FeSi(110) on P4₂/nmc HfO₂(100)", "family": "junctions of semiconductors and insulators", "design": {"substrate": "HfO2 P4_2/nmc", "film": "FeSi", "fit": 1}, "method": "One abrupt interface between two stoichiometric slabs in vacuum, at 0 K, with the film strained to the substrate. Indices are on the axes of each space group's standard setting. Each crystal was relaxed beforehand in r²SCAN+rVV10 in VASP. The learned potential PET-MAD ranked its faces and endings, and with D3 chose the arrangement, and but for magnetic metals and some other magnets set the film's thinning and inner displacements and each slab's far face, which DFT holds as they are. r²SCAN+rVV10 in our DFT code (PAW, 480 eV, dipole correction) relaxed up to 6 Å on each side of the interface, and the same atoms of each slab alone, for up to three pairs of endings. The values are those of the pair with the highest work of separation less the cost of its two cuts, which is the potential's less what the bare slabs gain in DFT. Band edges are those of the unstrained bulk crystals in HSE06, plus any spin–orbit shift from r²SCAN in VASP, lined up by the atoms' potentials in each slab's middle, and followed to the interface along any field there.", "check_against_measurements": {"summary": "The valence offsets were compared with published measurements on 103 pairs, whatever face was measured, and the conduction offsets on 40, many of them derived from measured gaps. They were 0.91 and 0.93 eV off (root mean square). Half of the valence offsets were within 0.38 eV, but 19 missed by over 1 eV, and the worst by 3.9 eV. Sorted afterwards, those with a face that is said to be made neutral by a partly filled plane, or with a warning of a field, did no better than predicting no change, and those with a gap of over 6 eV were about 1.2 eV off. The work and the dipole are unchecked. About a fifth of the library was added after this comparison: most of its magnets, ordered alloys and semimetals, every crystal of over 24 atoms, and those with Pr, Nd or a noble gas.", "properties": {"valence offset": {"bar": "missed, with a mean error in a change of 0.92 eV, against a bar of 0.35 and 1.76 for predicting no change", "least_change_taken_as_resolved": "0.95 eV"}, "conduction offset": {"bar": "missed, with a mean error in a change of 0.70 eV, against a bar of 0.35 and 1.42 for predicting no change", "least_change_taken_as_resolved": "0.95 eV"}}}, "warnings": ["FeSi is taken to have no magnetic order, and so has no spin here, whether or not r²SCAN would give it a moment.", "Nothing tests how far the two crystals would react in time, or whether this interface could be grown. Other faces, endings or oxygen contents can give very different values."], "caution": "Some of these results are doubtful; see the notes after them.", "substrate": {"formula": "HfO2", "space_group": "P4_2/nmc", "lattice_lengths_A": [3.564, 3.564, 5.152], "face": "(100)", "cells_in_the_ending": 1, "outer_planes_before_relaxing": "HfO₂, HfO₂ at 1.8 Å", "on_the_relaxed_bare_face": "each element's outermost atom lies at a depth of 0.0 Å for O and 0.3 Å for Hf", "hse06_gap_eV": 6.3, "r2scan_rvv10_gap_without_spin_orbit_coupling_eV": 5.16, "spin_orbit_coupling_included": true, "bare_ionisation_energy_eV": 7.18, "bare_electron_affinity_eV": 0.88}, "film": {"formula": "FeSi", "space_group": "P2_13", "lattice_lengths_A": [4.399, 4.399, 4.399], "face": "(110)", "cells_in_the_ending": 1, "outer_planes_before_relaxing": "Si, FeSi at 0.6 Å, Fe₂ at 1.3 Å, FeSi at 2.1 Å", "on_the_relaxed_bare_face": "each element's outermost atom lies at a depth of 0.0 Å for Si and 0.6 Å for Fe", "note": "The lattice lengths are the unstrained crystal's, and the bare levels the strained film's.", "hse06_gap_eV": 1.46, "r2scan_rvv10_gap_without_spin_orbit_coupling_eV": 0.33, "spin_orbit_coupling_included": false, "bare_ionisation_energy_eV": 5.97, "bare_electron_affinity_eV": 4.51}, "fit": "2 cells of FeSi(110) on 3 of HfO₂(100), with [1-10] along [011], in 55.1 Å² and 227 atoms; the film is strained by +1.4% and −0.8% in the plane and +0.0% along its normal", "values": {"valence_offset_eV": 3.36, "conduction_offset_eV": -1.49, "work_of_separation_J_per_m2": 1.56, "shortest_distance_across_A": 1.71, "interface_dipole_eV": 2.14, "alignment": "straddling (type I), with the lower conduction edge in FeSi and the higher valence edge in FeSi"}, "standard_errors": {}, "definitions": {"valence_offset_eV": "The film's valence edge less the substrate's.", "conduction_offset_eV": "The film's conduction edge less the substrate's.", "work_of_separation_J_per_m2": "The energy to part the interface into two relaxed slabs, with the film still strained.", "shortest_distance_across_A": "The shortest distance between an atom of the substrate and one of the film.", "interface_dipole_eV": "How far joining raises the film's levels against the substrate's, from where a common vacuum level puts them."}, "search": ["the learned potential PET-MAD, with D3's dispersion, relaxed 32 placings, and has a work of separation of 1.81 J/m² for this one", "HfO₂ ends, before relaxing and in one cell of its face, in HfO₂, HfO₂ at 1.8 Å", "FeSi ends, before relaxing and in one cell of its face, in Si, FeSi at 0.6 Å, Fe₂ at 1.3 Å, FeSi at 2.1 Å", "FeSi is chiral, and the search may have laid it in either hand"], "other_endings": [], "bonding": "shortest distance across 1.71 Å (Si–O, the film's atom first); contacts within 1.17 times their covalent radii and 0.7 Å of both atoms' shortest: Si–O 5.4 per nm² at 1.71–1.81 Å, Fe–O 3.6 per nm² at 2.05–2.13 Å, Fe–Hf 5.4 per nm² at 2.63–3.30 Å, Si–Hf 3.6 per nm² at 2.83–3.22 Å", "structure": {"cell_A": [[3.564, 5.152, 0.0], [-7.128, 5.152, 0.0], [0.0, 0.0, 57.6]], "symbols": "Hf O O Hf O O Hf O O Hf O O Hf O O Hf O O Hf O O Hf O O Hf O O Hf O O Hf O O Hf O O Hf O O Hf O O Hf O O Hf O O Hf O O Hf O O Hf O O Hf O O Hf O O Hf O O Hf O O Hf O O Hf O O Hf O O Hf O O Hf O O Hf O O Hf O O Hf O O Hf O O Hf O O Si Fe Si Fe Fe Fe Si Si Si Fe Si Fe Fe Fe Si Si Si Fe Si Fe Fe Fe Si Si Si Fe Si Fe Fe Fe Si Si Si Fe Si Fe Fe Fe Si Si Si Fe Si Fe Fe Fe Si Si Si Fe Si Fe Fe Fe Si Si Si Fe Si Fe Fe Fe Si Si Si Fe Si Fe Fe Fe Si Si Si Fe Si Fe Fe Fe Si Si Si Fe Si Fe Fe Fe Si Si Si Fe Si Fe Fe Fe Si Si Si Fe Si Fe Fe Fe Si Si Si Fe Si Fe Fe Fe Si Si Si Fe Si Fe Fe Fe Si Si Si Fe Si Fe Fe Fe Si Si", "substrate_atoms": 99, "positions_from_the_learned_potential_A": [[-3.56, 7.2, 7.21], [-1.78, 6.06, 6.87], [-1.78, 8.49, 6.94], [-1.78, 4.68, 8.48], [-3.56, 5.85, 8.73], [-3.57, 8.47, 8.77], [-3.56, 7.67, 10.7], [-1.78, 6.72, 10.69], [-5.35, 4.14, 10.54], [-1.78, 5.15, 12.38], [-3.56, 6.19, 12.38], [-3.56, 8.77, 12.38], [-3.56, 7.73, 14.16], [-1.78, 6.69, 14.16], [-5.35, 4.11, 14.16], [-1.78, 5.15, 15.94], [-3.56, 6.19, 15.94], [-3.56, 8.77, 15.94], [-3.56, 7.73, 17.72], [-1.78, 6.69, 17.72], [-5.35, 4.11, 17.72], [-1.78, 5.15, 19.51], [-3.56, 6.19, 19.51], [-3.56, 8.77, 19.51], [-3.56, 7.72, 21.23], [-1.81, 6.67, 21.29], [-5.31, 4.11, 21.3], [-1.8, 5.06, 23.14], [-3.54, 6.18, 23.19], [-3.55, 8.8, 23.02], [-3.59, 7.69, 24.75], [-1.77, 6.49, 24.97], [-5.35, 3.95, 24.96], [-0.0, 2.05, 7.21], [-5.35, 6.06, 6.87], [1.78, 3.34, 6.94], [-5.35, 4.68, 8.48], [0.0, 0.69, 8.73], [-0.0, 3.31, 8.77], [0.0, 2.52, 10.7], [-5.35, 6.72, 10.69], [1.78, 4.14, 10.54], [-5.35, 5.15, 12.38], [0.0, 1.04, 12.38], [0.0, 3.61, 12.38], [0.0, 2.58, 14.16], [-5.35, 6.69, 14.16], [1.78, 4.11, 14.16], [-5.35, 5.15, 15.94], [0.0, 1.04, 15.94], [0.0, 3.61, 15.94], [0.0, 2.58, 17.72], [-5.35, 6.69, 17.72], [1.78, 4.11, 17.72], [-5.35, 5.15, 19.51], [0.0, 1.04, 19.51], [0.0, 3.61, 19.51], [0.01, 2.56, 21.24], [-5.32, 6.67, 21.34], [1.76, 4.08, 21.27], [-5.33, 5.09, 23.13], [0.02, 0.99, 23.04], [0.07, 3.6, 23.09], [-0.12, 2.38, 24.69], [-5.41, 6.61, 24.87], [1.98, 4.01, 24.95], [-0.0, 7.2, 7.21], [1.78, 6.06, 6.87], [-1.78, 3.34, 6.94], [1.78, 4.68, 8.48], [0.0, 5.85, 8.73], [-3.57, 3.31, 8.77], [0.0, 7.67, 10.7], [-1.78, 1.57, 10.69], [-1.78, 4.14, 10.54], [1.78, 5.15, 12.38], [-0.0, 6.19, 12.38], [-3.56, 3.61, 12.38], [-3.56, 2.58, 14.16], [-1.78, 1.54, 14.16], [-1.78, 4.11, 14.16], [1.78, 5.15, 15.94], [-0.0, 6.19, 15.94], [-3.56, 3.61, 15.94], [-3.56, 2.58, 17.72], [-1.78, 1.54, 17.72], [-1.78, 4.11, 17.72], [1.78, 5.15, 19.51], [-0.0, 6.19, 19.51], [-3.56, 3.61, 19.51], [-0.03, 7.71, 21.27], [-1.79, 1.51, 21.36], [-1.77, 4.08, 21.33], [1.75, 5.11, 23.06], [-0.08, 6.16, 23.09], [-3.6, 3.6, 23.11], [0.07, 7.65, 24.87], [-1.83, 1.36, 24.68], [-1.81, 3.92, 24.9], [0.12, 6.13, 50.73], [-1.35, 7.84, 50.16], [-2.8, 3.5, 50.14], [-0.75, 2.62, 49.51], [-1.58, 5.28, 49.35], [0.59, 6.71, 48.6], [0.54, 4.38, 48.82], [-4.45, 3.44, 48.08], [-1.76, 3.49, 47.7], [-3.09, 5.29, 47.14], [-0.98, 6.03, 47.13], [1.06, 5.27, 46.42], [-3.39, 2.71, 46.25], [-1.21, 4.11, 45.58], [-1.21, 1.84, 45.57], [-2.66, 6.04, 45.02], [0.01, 6.04, 44.6], [-1.3, 7.85, 44.04], [-2.76, 3.48, 44.03], [-0.72, 2.71, 43.33], [-1.62, 5.28, 43.18], [0.57, 6.68, 42.47], [0.56, 4.41, 42.47], [-4.44, 3.46, 41.92], [-1.78, 3.47, 41.49], [-3.08, 5.28, 40.93], [-0.97, 6.05, 40.92], [1.06, 5.28, 40.22], [-3.4, 2.71, 40.07], [-1.21, 4.11, 39.36], [-1.22, 1.83, 39.36], [-2.66, 6.04, 38.81], [0.01, 6.04, 38.38], [-1.3, 7.85, 37.82], [-2.76, 3.48, 37.81], [-0.72, 2.71, 37.11], [-1.62, 5.28, 36.96], [0.57, 6.68, 36.25], [0.56, 4.41, 36.25], [-4.44, 3.46, 35.7], [-1.78, 3.47, 35.27], [-3.08, 5.28, 34.71], [-0.97, 6.05, 34.7], [1.06, 5.28, 34.0], [-3.4, 2.71, 33.85], [-1.21, 4.11, 33.14], [-1.22, 1.83, 33.14], [-2.66, 6.04, 32.59], [0.01, 6.04, 32.16], [-1.3, 7.86, 31.6], [-2.76, 3.48, 31.59], [-0.71, 2.71, 30.89], [-1.61, 5.28, 30.75], [0.57, 6.72, 30.1], [0.58, 4.41, 30.07], [-4.47, 3.46, 29.46], [-1.74, 3.48, 29.02], [-3.07, 5.22, 28.52], [-0.97, 6.09, 28.45], [1.03, 5.29, 27.99], [-3.42, 2.75, 27.61], [-1.09, 4.03, 26.81], [-1.34, 1.8, 27.18], [-2.49, 5.98, 26.51], [-3.44, 8.71, 50.73], [2.22, 5.26, 50.16], [-6.36, 6.07, 50.14], [-4.31, 5.2, 49.51], [-5.14, 7.86, 49.35], [-2.97, 9.29, 48.6], [-3.03, 6.96, 48.82], [-0.89, 0.86, 48.08], [-5.32, 6.06, 47.7], [0.47, 2.72, 47.14], [-4.54, 8.6, 47.13], [-2.5, 7.85, 46.42], [-6.95, 5.29, 46.25], [-4.78, 6.69, 45.58], [-4.78, 4.41, 45.57], [0.9, 3.46, 45.02], [-3.56, 8.62, 44.6], [2.27, 5.28, 44.04], [-6.32, 6.05, 44.03], [-4.29, 5.28, 43.33], [-5.18, 7.86, 43.18], [-3.0, 9.26, 42.47], [-3.0, 6.99, 42.47], [-0.88, 0.89, 41.92], [-5.34, 6.04, 41.49], [0.49, 2.7, 40.93], [-4.54, 8.63, 40.92], [-2.51, 7.86, 40.22], [-6.97, 5.28, 40.07], [-4.78, 6.68, 39.36], [-4.78, 4.41, 39.36], [0.9, 3.46, 38.81], [-3.56, 8.62, 38.38], [2.27, 5.28, 37.82], [-6.32, 6.05, 37.81], [-4.29, 5.28, 37.11], [-5.18, 7.86, 36.96], [-3.0, 9.26, 36.25], [-3.0, 6.99, 36.25], [-0.88, 0.89, 35.7], [-5.34, 6.04, 35.27], [0.49, 2.7, 34.71], [-4.54, 8.63, 34.7], [-2.51, 7.86, 34.0], [-6.97, 5.28, 33.85], [-4.78, 6.68, 33.14], [-4.78, 4.41, 33.14], [0.9, 3.46, 32.59], [-3.56, 8.62, 32.16], [2.27, 5.28, 31.62], [-6.31, 6.05, 31.59], [-4.29, 5.28, 30.89], [-5.17, 7.85, 30.74], [-2.99, 9.27, 30.06], [-2.99, 6.98, 30.04], [-0.86, 0.87, 29.52], [-5.3, 6.03, 29.0], [0.49, 2.68, 28.46], [-4.52, 8.58, 28.45], [-2.55, 7.79, 27.85], [-6.96, 5.29, 27.67], [-4.71, 6.57, 26.85], [-4.99, 4.27, 26.7], [1.24, 3.88, 26.48]], "relaxed_positions_A": [[-3.56, 7.2, 7.21], [-1.78, 6.06, 6.87], [-1.78, 8.49, 6.94], [-1.78, 4.68, 8.48], [-3.56, 5.85, 8.73], [-3.57, 8.47, 8.77], [-3.56, 7.67, 10.7], [-1.78, 6.72, 10.69], [-5.35, 4.14, 10.54], [-1.78, 5.15, 12.38], [-3.56, 6.19, 12.38], [-3.56, 8.77, 12.38], [-3.56, 7.73, 14.16], [-1.78, 6.69, 14.16], [-5.35, 4.11, 14.16], [-1.78, 5.15, 15.94], [-3.56, 6.19, 15.94], [-3.56, 8.77, 15.94], [-3.56, 7.73, 17.72], [-1.78, 6.69, 17.72], [-5.35, 4.11, 17.72], [-1.78, 5.15, 19.51], [-3.56, 6.19, 19.51], [-3.56, 8.77, 19.51], [-3.56, 7.73, 21.26], [-1.81, 6.71, 21.21], [-5.31, 4.14, 21.29], [-1.78, 5.06, 23.17], [-3.51, 6.21, 23.15], [-3.53, 8.81, 23.02], [-3.59, 7.71, 24.75], [-1.74, 6.51, 24.97], [-5.33, 4.0, 24.96], [-0.0, 2.05, 7.21], [-5.35, 6.06, 6.87], [1.78, 3.34, 6.94], [-5.35, 4.68, 8.48], [0.0, 0.69, 8.73], [-0.0, 3.31, 8.77], [0.0, 2.52, 10.7], [-5.35, 6.72, 10.69], [1.78, 4.14, 10.54], [-5.35, 5.15, 12.38], [0.0, 1.04, 12.38], [0.0, 3.61, 12.38], [0.0, 2.58, 14.16], [-5.35, 6.69, 14.16], [1.78, 4.11, 14.16], [-5.35, 5.15, 15.94], [0.0, 1.04, 15.94], [0.0, 3.61, 15.94], [0.0, 2.58, 17.72], [-5.35, 6.69, 17.72], [1.78, 4.11, 17.72], [-5.35, 5.15, 19.51], [0.0, 1.04, 19.51], [0.0, 3.61, 19.51], [0.01, 2.57, 21.28], [-5.33, 6.69, 21.33], [1.75, 4.11, 21.26], [-5.32, 5.12, 23.14], [0.0, 1.0, 23.03], [0.08, 3.6, 23.13], [-0.13, 2.37, 24.74], [-5.39, 6.64, 24.8], [2.02, 4.05, 24.95], [-0.0, 7.2, 7.21], [1.78, 6.06, 6.87], [-1.78, 3.34, 6.94], [1.78, 4.68, 8.48], [0.0, 5.85, 8.73], [-3.57, 3.31, 8.77], [0.0, 7.67, 10.7], [-1.78, 1.57, 10.69], [-1.78, 4.14, 10.54], [1.78, 5.15, 12.38], [0.0, 6.19, 12.38], [-3.56, 3.61, 12.38], [-3.56, 2.58, 14.16], [-1.78, 1.54, 14.16], [-1.78, 4.11, 14.16], [1.78, 5.15, 15.94], [0.0, 6.19, 15.94], [-3.56, 3.61, 15.94], [-3.56, 2.58, 17.72], [-1.78, 1.54, 17.72], [-1.78, 4.11, 17.72], [1.78, 5.15, 19.51], [0.0, 6.19, 19.51], [-3.56, 3.61, 19.51], [-0.03, 7.72, 21.3], [-1.78, 1.53, 21.32], [-1.76, 4.11, 21.33], [1.74, 5.13, 23.07], [-0.09, 6.16, 22.98], [-3.6, 3.62, 23.11], [0.08, 7.72, 24.91], [-1.88, 1.4, 24.63], [-1.8, 3.94, 24.9], [0.09, 6.15, 50.76], [-1.38, 7.86, 50.19], [-2.83, 3.52, 50.17], [-0.78, 2.64, 49.54], [-1.61, 5.31, 49.38], [0.56, 6.73, 48.63], [0.5, 4.41, 48.85], [-4.48, 3.46, 48.11], [-1.79, 3.51, 47.73], [-3.12, 5.31, 47.17], [-1.01, 6.05, 47.16], [1.03, 5.3, 46.45], [-3.42, 2.73, 46.28], [-1.25, 4.14, 45.61], [-1.25, 1.86, 45.6], [-2.69, 6.06, 45.05], [-0.03, 6.06, 44.63], [-1.33, 7.88, 44.06], [-2.79, 3.5, 44.06], [-0.76, 2.73, 43.36], [-1.65, 5.31, 43.21], [0.54, 6.71, 42.5], [0.53, 4.43, 42.5], [-4.47, 3.49, 41.94], [-1.81, 3.49, 41.52], [-3.11, 5.3, 40.95], [-1.01, 6.07, 40.95], [1.03, 5.3, 40.25], [-3.44, 2.73, 40.1], [-1.25, 4.13, 39.39], [-1.25, 1.86, 39.39], [-2.69, 6.06, 38.84], [-0.03, 6.06, 38.41], [-1.33, 7.88, 37.85], [-2.79, 3.5, 37.84], [-0.76, 2.73, 37.14], [-1.65, 5.31, 36.99], [0.54, 6.71, 36.28], [0.53, 4.43, 36.28], [-4.47, 3.49, 35.73], [-1.81, 3.49, 35.3], [-3.11, 5.3, 34.74], [-1.01, 6.07, 34.73], [1.03, 5.3, 34.03], [-3.44, 2.73, 33.88], [-1.25, 4.13, 33.17], [-1.25, 1.86, 33.17], [-2.69, 6.06, 32.62], [-0.03, 6.06, 32.19], [-1.34, 7.88, 31.63], [-2.8, 3.5, 31.61], [-0.75, 2.73, 30.92], [-1.65, 5.31, 30.77], [0.54, 6.74, 30.12], [0.55, 4.43, 30.09], [-4.49, 3.47, 29.47], [-1.8, 3.51, 29.05], [-3.11, 5.26, 28.5], [-1.02, 6.13, 28.52], [0.99, 5.33, 28.01], [-3.45, 2.77, 27.61], [-1.11, 4.01, 26.82], [-1.36, 1.82, 27.22], [-2.43, 6.09, 26.54], [-3.47, 8.73, 50.76], [2.19, 5.29, 50.19], [-6.4, 6.1, 50.17], [-4.34, 5.22, 49.54], [-5.18, 7.88, 49.38], [-3.01, 9.31, 48.63], [-3.06, 6.98, 48.85], [-0.92, 0.89, 48.11], [-5.36, 6.09, 47.73], [0.44, 2.74, 47.17], [-4.58, 8.63, 47.16], [-2.53, 7.87, 46.45], [-6.99, 5.31, 46.28], [-4.81, 6.71, 45.61], [-4.81, 4.44, 45.6], [0.87, 3.49, 45.05], [-3.59, 8.64, 44.63], [2.23, 5.3, 44.06], [-6.35, 6.07, 44.06], [-4.32, 5.3, 43.36], [-5.22, 7.88, 43.21], [-3.03, 9.28, 42.5], [-3.03, 7.01, 42.5], [-0.91, 0.91, 41.94], [-5.37, 6.06, 41.52], [0.45, 2.72, 40.95], [-4.57, 8.65, 40.95], [-2.54, 7.88, 40.25], [-7.0, 5.31, 40.1], [-4.81, 6.71, 39.39], [-4.81, 4.43, 39.39], [0.87, 3.49, 38.84], [-3.59, 8.64, 38.41], [2.23, 5.3, 37.85], [-6.35, 6.07, 37.84], [-4.32, 5.3, 37.14], [-5.22, 7.88, 36.99], [-3.03, 9.28, 36.28], [-3.03, 7.01, 36.28], [-0.91, 0.91, 35.73], [-5.37, 6.06, 35.3], [0.45, 2.72, 34.74], [-4.57, 8.65, 34.73], [-2.54, 7.88, 34.03], [-7.0, 5.31, 33.88], [-4.81, 6.71, 33.17], [-4.81, 4.43, 33.17], [0.87, 3.49, 32.62], [-3.59, 8.64, 32.19], [2.23, 5.3, 31.65], [-6.35, 6.07, 31.61], [-4.33, 5.3, 30.91], [-5.21, 7.87, 30.77], [-3.03, 9.29, 30.09], [-3.02, 7.0, 30.06], [-0.9, 0.89, 29.54], [-5.35, 6.05, 29.02], [0.43, 2.71, 28.5], [-4.57, 8.62, 28.5], [-2.58, 7.87, 27.88], [-6.99, 5.29, 27.69], [-4.76, 6.61, 26.84], [-5.0, 4.3, 26.71], [1.26, 3.91, 26.47]], "largest_force_eV_per_A": 0.046}, "notes_on_the_results": {"warnings": ["Alone, the slab of FeSi has states deep in its gap, as a face that isn't fully reconstructed does. Its bare levels, the dipole and the work may therefore be far from a real surface's, and so may the line-up where the crystals hardly bond.", "The joined cell has next to no gap in r²SCAN, so the offsets depend on how the states there are filled."]}, "run_times": ["structure search with the learned potential PET-MAD and D3 (227 atoms): 652 s on 16 vCPUs (AMD EPYC).", "r²SCAN+rVV10 potentials and edges of a bulk crystal in our DFT code, 2 runs (6 to 8 atoms): 4 to 6 s each on 16 vCPUs (AMD EPYC).", "HSE06 band edges of a bulk crystal in our DFT code, 2 runs (6 to 8 atoms): 7 to 10 s each on 16 vCPUs (AMD EPYC).", "r²SCAN+rVV10 relaxation of a slab in our DFT code, 3 runs (99 to 227 atoms): 105 to 2,243 s each on 16 vCPUs (AMD EPYC).", "r²SCAN+rVV10 single point of a slab in our DFT code, 3 runs (99 to 227 atoms): 96 to 774 s each on 16 vCPUs (AMD EPYC)."]}